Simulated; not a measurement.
{"material": "C2/c Nb₂O₅(001) on P-31m CdAs₂O₆(10-11)", "family": "junctions of semiconductors and insulators", "design": {"substrate": "CdAs2O6", "film": "Nb2O5", "fit": 1}, "method": "One abrupt interface between two stoichiometric slabs in vacuum, at 0 K, with the film strained to the substrate. Indices are on the axes of each space group's standard setting. Each crystal was relaxed beforehand in r²SCAN+rVV10 in VASP. The learned potential PET-MAD ranked its faces and endings, and with D3 chose the arrangement, and but for magnetic metals and some other magnets set the film's thinning and inner displacements and each slab's far face, which DFT holds as they are. r²SCAN+rVV10 in our DFT code (PAW, 480 eV, dipole correction) relaxed up to 6 Å on each side of the interface, and the same atoms of each slab alone, for up to three pairs of endings. The values are those of the pair with the highest work of separation less the cost of its two cuts, which is the potential's less what the bare slabs gain in DFT. Band edges are those of the unstrained bulk crystals in HSE06, plus any spin–orbit shift from r²SCAN in VASP, lined up by the atoms' potentials in each slab's middle, and followed to the interface along any field there.", "check_against_measurements": {"summary": "The valence offsets were compared with published measurements on 103 pairs, whatever face was measured, and the conduction offsets on 40, many of them derived from measured gaps. They were 0.91 and 0.93 eV off (root mean square). Half of the valence offsets were within 0.38 eV, but 19 missed by over 1 eV, and the worst by 3.9 eV. Sorted afterwards, those with a face that is said to be made neutral by a partly filled plane, or with a warning of a field, did no better than predicting no change, and those with a gap of over 6 eV were about 1.2 eV off. The work and the dipole are unchecked. About a fifth of the library was added after this comparison: most of its magnets, ordered alloys and semimetals, every crystal of over 24 atoms, and those with Pr, Nd or a noble gas.", "properties": {"valence offset": {"bar": "missed, with a mean error in a change of 0.92 eV, against a bar of 0.35 and 1.76 for predicting no change", "least_change_taken_as_resolved": "0.95 eV"}, "conduction offset": {"bar": "missed, with a mean error in a change of 0.70 eV, against a bar of 0.35 and 1.42 for predicting no change", "least_change_taken_as_resolved": "0.95 eV"}}}, "known_limit": "Our DFT code often warns that a k-mesh, which is shifted off Γ, lacks the crystal's symmetry. For 107 bulk crystals with that warning, the HSE06 gaps were within 0.1 eV of VASP's. Its effect on the slabs is untested.", "warnings": ["Nothing tests how far the two crystals would react in time, or whether this interface could be grown. Other faces, endings or oxygen contents can give very different values."], "caution": "Some of these results are doubtful; see the notes after them.", "substrate": {"formula": "CdAs2O6", "space_group": "P-31m", "lattice_lengths_A": [4.844, 4.844, 4.877], "face": "(10-11)", "cells_in_the_ending": 1, "outer_planes_before_relaxing": "O₂, AsO at 0.7 Å, CdO at 1.2 Å, As at 1.6 Å", "on_the_relaxed_bare_face": "each element's outermost atom lies at a depth of 0.0 Å for O, 0.7 Å for As and 1.0 Å for Cd", "hse06_gap_eV": 4.22, "r2scan_rvv10_gap_without_spin_orbit_coupling_eV": 3.05, "spin_orbit_coupling_included": true, "bare_ionisation_energy_eV": 9.32, "bare_electron_affinity_eV": 5.09}, "film": {"formula": "Nb2O5", "space_group": "C2/c", "lattice_lengths_A": [12.77, 4.868, 5.545], "face": "(001)", "cells_in_the_ending": 1, "outer_planes_before_relaxing": "O, O at 0.9 Å, Nb₂O at 1.5 Å, O at 2.2 Å", "on_the_relaxed_bare_face": "each element's outermost atom lies at a depth of 0.0 Å for O and 1.4 Å for Nb", "note": "The lattice lengths are the unstrained crystal's, and the bare levels the strained film's.", "hse06_gap_eV": 4.11, "r2scan_rvv10_gap_without_spin_orbit_coupling_eV": 3.09, "spin_orbit_coupling_included": true, "bare_ionisation_energy_eV": 8.92, "bare_electron_affinity_eV": 4.81}, "fit": "1 cell of Nb₂O₅(001) on 1 of CdAs₂O₆(10-11), with [010] along [1-210], in 31.2 Å² and 103 atoms; the film is strained by +0.8% and −0.5% in the plane and +0.0% along its normal", "values": {"valence_offset_eV": 0.34, "conduction_offset_eV": 0.23, "work_of_separation_J_per_m2": 1.19, "shortest_distance_across_A": 1.83, "interface_dipole_eV": -0.06, "alignment": "staggered (type II), with the lower conduction edge in CdAs₂O₆ and the higher valence edge in Nb₂O₅"}, "standard_errors": {}, "definitions": {"valence_offset_eV": "The film's valence edge less the substrate's.", "conduction_offset_eV": "The film's conduction edge less the substrate's.", "work_of_separation_J_per_m2": "The energy to part the interface into two relaxed slabs, with the film still strained.", "shortest_distance_across_A": "The shortest distance between an atom of the substrate and one of the film.", "interface_dipole_eV": "How far joining raises the film's levels against the substrate's, from where a common vacuum level puts them."}, "search": ["the learned potential PET-MAD, with D3's dispersion, relaxed 32 placings, and has a work of separation of 1.17 J/m² for this one", "CdAs₂O₆ ends, before relaxing and in one cell of its face, in O₂, AsO at 0.7 Å, CdO at 1.2 Å, As at 1.6 Å", "Nb₂O₅ ends, before relaxing and in one cell of its face, in O, O at 0.9 Å, Nb₂O at 1.5 Å, O at 2.2 Å"], "other_endings": [], "bonding": "shortest distance across 1.83 Å (O–As, the film's atom first); contacts within 1.17 times their covalent radii and 0.7 Å of both atoms' shortest: O–As 3.2 per nm² at 1.83 Å, Nb–O 6.4 per nm² at 2.01–2.66 Å, O–Cd 3.2 per nm² at 2.23 Å", "structure": {"cell_A": [[4.844, 0.0, 0.0], [-2.422, 6.433, 0.0], [0.0, 0.0, 51.2]], "symbols": "O O As O Cd O As O O O O As O Cd O As O O O O As O Cd O As O O O O As O Cd O As O O O O As O Cd O As O O O O As O Cd O As O O O O Nb O Nb O O O O Nb O Nb O O O O Nb O Nb O O O O Nb O Nb O O O O Nb O Nb O O O O Nb O Nb O O O O Nb O Nb O O", "substrate_atoms": 54, "positions_from_the_learned_potential_A": [[3.36, 2.79, 6.63], [4.36, 0.32, 6.64], [-0.1, 1.81, 7.31], [0.87, 3.44, 7.29], [0.16, 5.67, 7.63], [1.54, 1.26, 7.94], [2.4, 2.89, 8.13], [3.03, 4.58, 8.54], [3.89, 1.98, 8.84], [0.91, 5.59, 9.76], [1.77, 3.04, 9.86], [2.43, 4.7, 10.28], [-1.51, 6.26, 10.56], [0.02, 1.94, 10.87], [-0.91, 4.03, 11.08], [-0.0, 5.6, 11.35], [3.02, 0.85, 11.74], [1.51, 4.7, 11.88], [0.91, 1.88, 12.94], [-0.6, 5.73, 13.08], [2.42, 0.99, 13.47], [3.33, 2.56, 13.73], [2.42, 4.66, 14.0], [3.93, 0.33, 14.27], [0.0, 1.9, 14.53], [0.6, 3.59, 14.92], [1.51, 1.01, 15.06], [-1.51, 4.61, 16.12], [-0.6, 2.03, 16.26], [-0.0, 3.72, 16.65], [0.91, 5.29, 16.91], [2.42, 0.96, 17.18], [1.51, 3.06, 17.45], [2.42, 4.63, 17.71], [-1.82, 6.32, 18.11], [-0.91, 3.74, 18.24], [3.33, 0.92, 19.3], [1.81, 4.77, 19.43], [-0.0, 0.02, 19.82], [0.9, 1.59, 20.1], [0.01, 3.69, 20.39], [-0.91, 5.79, 20.63], [2.42, 0.94, 20.89], [3.02, 2.62, 21.29], [3.92, 0.02, 21.41], [0.95, 3.63, 22.53], [1.84, 1.04, 22.62], [2.45, 2.72, 23.05], [-1.47, 4.29, 23.33], [2.45, 6.35, 23.41], [3.98, 2.03, 23.74], [0.03, 3.61, 24.14], [0.62, 5.21, 24.64], [1.56, 2.73, 24.67], [1.67, 1.08, 44.57], [-0.71, 2.21, 43.63], [0.74, 0.84, 43.18], [2.7, 5.35, 43.42], [3.08, 3.55, 42.84], [1.51, 2.7, 42.29], [2.17, 0.19, 41.87], [-0.86, 3.8, 41.34], [-0.23, 1.19, 40.93], [3.12, 0.12, 40.31], [1.37, 4.78, 40.35], [0.7, 2.94, 40.26], [2.22, 1.95, 39.62], [-0.83, 5.88, 39.11], [-0.28, 2.97, 38.76], [3.94, 0.44, 38.24], [-1.81, 5.84, 37.59], [2.35, 4.05, 37.59], [3.03, 2.26, 37.6], [1.52, 1.23, 36.94], [-0.28, 5.14, 36.42], [-0.83, 2.24, 36.08], [2.22, 6.15, 35.57], [0.71, 5.12, 34.91], [1.39, 3.33, 34.91], [0.71, 1.54, 34.92], [2.22, 0.5, 34.26], [-0.83, 4.41, 33.75], [-0.28, 1.51, 33.41], [1.52, 5.43, 32.89], [3.03, 4.39, 32.23], [2.35, 2.6, 32.24], [3.03, 0.81, 32.24], [-0.9, 6.21, 31.59], [-0.26, 3.66, 31.09], [4.04, 0.81, 30.75], [2.19, 4.68, 30.22], [0.63, 3.8, 29.55], [1.38, 1.95, 29.34], [0.76, 0.17, 29.58], [-0.25, 5.46, 28.96], [-0.91, 2.91, 28.4], [4.57, 0.06, 28.13], [1.5, 4.05, 27.32], [2.9, 2.78, 26.95], [2.59, 0.96, 26.61], [1.28, 5.85, 26.43], [-0.74, 3.51, 25.79], [-2.1, 6.34, 25.62]], "relaxed_positions_A": [[3.36, 2.79, 6.63], [4.36, 0.32, 6.64], [-0.1, 1.81, 7.31], [0.87, 3.44, 7.29], [0.16, 5.67, 7.63], [1.54, 1.26, 7.94], [2.4, 2.89, 8.13], [3.03, 4.58, 8.54], [3.89, 1.98, 8.84], [0.91, 5.59, 9.76], [1.77, 3.04, 9.86], [2.43, 4.7, 10.28], [-1.51, 6.26, 10.56], [0.02, 1.94, 10.87], [-0.91, 4.03, 11.08], [-0.0, 5.6, 11.35], [3.02, 0.85, 11.74], [1.51, 4.7, 11.88], [0.91, 1.88, 12.94], [-0.6, 5.73, 13.08], [2.42, 0.99, 13.47], [3.33, 2.56, 13.73], [2.42, 4.66, 14.0], [3.93, 0.33, 14.27], [0.0, 1.9, 14.53], [0.6, 3.59, 14.92], [1.51, 1.01, 15.06], [-1.51, 4.61, 16.12], [-0.6, 2.03, 16.26], [0.0, 3.72, 16.65], [0.91, 5.29, 16.91], [2.42, 0.96, 17.18], [1.51, 3.06, 17.45], [2.42, 4.63, 17.71], [-1.82, 6.32, 18.11], [-0.91, 3.74, 18.24], [3.33, 0.92, 19.3], [1.82, 4.77, 19.43], [-0.0, 0.02, 19.82], [0.9, 1.6, 20.1], [0.01, 3.7, 20.4], [-0.92, 5.8, 20.64], [2.42, 0.95, 20.89], [3.02, 2.62, 21.29], [3.92, 0.02, 21.4], [0.95, 3.63, 22.54], [1.84, 1.04, 22.62], [2.45, 2.72, 23.06], [-1.47, 4.29, 23.33], [2.46, 6.35, 23.4], [3.98, 2.03, 23.75], [0.03, 3.61, 24.14], [0.61, 5.21, 24.63], [1.56, 2.73, 24.67], [1.71, 1.12, 44.55], [-0.67, 2.25, 43.6], [0.78, 0.88, 43.15], [2.74, 5.39, 43.39], [3.12, 3.59, 42.81], [1.55, 2.75, 42.26], [2.21, 0.23, 41.84], [-0.82, 3.84, 41.31], [-0.2, 1.23, 40.9], [3.16, 0.17, 40.28], [1.41, 4.82, 40.32], [0.74, 2.98, 40.23], [2.26, 2.0, 39.59], [-0.79, 5.92, 39.08], [-0.24, 3.01, 38.73], [3.98, 0.49, 38.21], [-1.77, 5.88, 37.56], [2.39, 4.1, 37.56], [3.07, 2.3, 37.57], [1.56, 1.27, 36.91], [-0.24, 5.18, 36.39], [-0.79, 2.28, 36.05], [2.26, 6.2, 35.54], [0.75, 5.16, 34.88], [1.42, 3.37, 34.89], [0.75, 1.58, 34.89], [2.26, 0.54, 34.24], [-0.79, 4.46, 33.72], [-0.24, 1.56, 33.38], [1.56, 5.47, 32.86], [3.07, 4.43, 32.21], [2.39, 2.64, 32.21], [3.07, 0.85, 32.22], [-0.86, 6.25, 31.56], [-0.22, 3.7, 31.07], [4.08, 0.86, 30.72], [2.23, 4.73, 30.2], [0.67, 3.83, 29.52], [1.43, 1.99, 29.32], [0.79, 0.2, 29.55], [-0.22, 5.49, 28.92], [-0.89, 2.93, 28.41], [4.59, 0.08, 28.11], [1.51, 4.06, 27.34], [2.91, 2.78, 26.97], [2.56, 0.97, 26.64], [1.25, 5.86, 26.43], [-0.74, 3.52, 25.79], [-2.15, 6.36, 25.61]], "largest_force_eV_per_A": 0.017}, "notes_on_the_results": {"warnings": ["The joined cell has rearranged, moving an atom of O in Nb₂O₅ by 1.4 Å, and another search could end elsewhere.", "The crystals have begun to react or mix, and the values include that. These atoms have lost at least half of their shortest bonds to their own crystal, and are bonded to the other: 1 O of Nb₂O₅ (from Nb to As)."]}, "run_times": ["structure search with the learned potential PET-MAD and D3 (103 atoms): 302 s on 16 vCPUs (Intel Xeon).", "r²SCAN+rVV10 potentials and edges of a bulk crystal in our DFT code, 2 runs (9 to 14 atoms): 6 to 8 s each on 16 vCPUs (AMD EPYC, Intel Xeon).", "HSE06 band edges of a bulk crystal in our DFT code, 2 runs (9 to 14 atoms): 12 to 19 s each on 16 vCPUs (AMD EPYC, Intel Xeon).", "r²SCAN+rVV10 relaxation of a slab in our DFT code, 3 runs (49 to 103 atoms): 52 to 386 s each on 16 vCPUs (AMD EPYC, Intel Xeon).", "r²SCAN+rVV10 single point of a slab in our DFT code, 3 runs (49 to 103 atoms): 21 to 132 s each on 16 vCPUs (AMD EPYC)."]}